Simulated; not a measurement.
{"material": "Fm-3m GeTe(110) on I4/mcm BaTe₂(101)", "family": "junctions of semiconductors and insulators", "design": {"substrate": "BaTe2", "film": "GeTe Fm-3m", "fit": 1}, "method": "One abrupt interface between two stoichiometric slabs in vacuum, at 0 K, with the film strained to the substrate. Indices are on the axes of each space group's standard setting. Each crystal was relaxed beforehand in r²SCAN+rVV10 in VASP. The learned potential PET-MAD ranked its faces and endings, and with D3 chose the arrangement, and but for magnetic metals and some other magnets set the film's thinning and inner displacements and each slab's far face, which DFT holds as they are. r²SCAN+rVV10 in our DFT code (PAW, 480 eV, dipole correction) relaxed up to 6 Å on each side of the interface, and the same atoms of each slab alone, for up to three pairs of endings. The values are those of the pair with the highest work of separation less the cost of its two cuts, which is the potential's less what the bare slabs gain in DFT. Band edges are those of the unstrained bulk crystals in HSE06, plus any spin–orbit shift from r²SCAN in VASP, lined up by the atoms' potentials in each slab's middle, and followed to the interface along any field there.", "check_against_measurements": {"summary": "The valence offsets were compared with published measurements on 103 pairs, whatever face was measured, and the conduction offsets on 40, many of them derived from measured gaps. They were 0.91 and 0.93 eV off (root mean square). Half of the valence offsets were within 0.38 eV, but 19 missed by over 1 eV, and the worst by 3.9 eV. Sorted afterwards, those with a face that is said to be made neutral by a partly filled plane, or with a warning of a field, did no better than predicting no change, and those with a gap of over 6 eV were about 1.2 eV off. The work and the dipole are unchecked. About a fifth of the library was added after this comparison: most of its magnets, ordered alloys and semimetals, every crystal of over 24 atoms, and those with Pr, Nd or a noble gas.", "properties": {"valence offset": {"bar": "missed, with a mean error in a change of 0.92 eV, against a bar of 0.35 and 1.76 for predicting no change", "least_change_taken_as_resolved": "0.95 eV"}, "conduction offset": {"bar": "missed, with a mean error in a change of 0.70 eV, against a bar of 0.35 and 1.42 for predicting no change", "least_change_taken_as_resolved": "0.95 eV"}}}, "known_limit": "Our DFT code often warns that a k-mesh, which is shifted off Γ, lacks the crystal's symmetry. For 107 bulk crystals with that warning, the HSE06 gaps were within 0.1 eV of VASP's. Its effect on the slabs is untested.", "warnings": ["Spin–orbit coupling may close or invert GeTe's gap, which these edges don't allow for, so they may be out by a few tenths of an eV.", "Nothing tests how far the two crystals would react in time, or whether this interface could be grown. Other faces, endings or oxygen contents can give very different values."], "caution": "Some of these results are doubtful; see the notes after them.", "substrate": {"formula": "BaTe2", "space_group": "I4/mcm", "lattice_lengths_A": [7.206, 7.206, 8.941], "face": "(101)", "cells_in_the_ending": 1, "outer_planes_before_relaxing": "Te, Ba at 0.6 Å, Te at 1.3 Å, Te at 2.8 Å", "on_the_relaxed_bare_face": "each element's outermost atom lies at a depth of 0.0 Å for Te and 0.7 Å for Ba", "hse06_gap_eV": 1.08, "r2scan_rvv10_gap_without_spin_orbit_coupling_eV": 0.75, "spin_orbit_coupling_included": true, "bare_ionisation_energy_eV": 4.44, "bare_electron_affinity_eV": 3.36}, "film": {"formula": "GeTe", "space_group": "Fm-3m", "lattice_lengths_A": [5.945, 5.945, 5.945], "face": "(110)", "cells_in_the_ending": 1, "outer_planes_before_relaxing": "GeTe, GeTe at 2.1 Å", "on_the_relaxed_bare_face": "each element's outermost atom lies at a depth of 0.0 Å for Te and 0.2 Å for Ge", "note": "The lattice lengths are the unstrained crystal's, and the bare levels the strained film's.", "hse06_gap_eV": 0.28, "r2scan_rvv10_gap_without_spin_orbit_coupling_eV": 0.12, "spin_orbit_coupling_included": true, "bare_ionisation_energy_eV": 4.6, "bare_electron_affinity_eV": 4.31}, "fit": "5 cells of GeTe(110) on 3 of BaTe₂(101), with [1-12] along [010], in 124.1 Å² and 182 atoms; the film is strained by +3.3% and −3.8% in the plane and +1.0% along its normal", "values": {"valence_offset_eV": 0.25, "conduction_offset_eV": -0.55, "work_of_separation_J_per_m2": 0.75, "shortest_distance_across_A": 2.71, "interface_dipole_eV": 0.41, "alignment": "straddling (type I), with the lower conduction edge in GeTe and the higher valence edge in GeTe"}, "standard_errors": {}, "definitions": {"valence_offset_eV": "The film's valence edge less the substrate's.", "conduction_offset_eV": "The film's conduction edge less the substrate's.", "work_of_separation_J_per_m2": "The energy to part the interface into two relaxed slabs, with the film still strained.", "shortest_distance_across_A": "The shortest distance between an atom of the substrate and one of the film.", "interface_dipole_eV": "How far joining raises the film's levels against the substrate's, from where a common vacuum level puts them."}, "search": ["the learned potential PET-MAD, with D3's dispersion, relaxed 32 placings, and has a work of separation of 0.75 J/m² for this one", "BaTe₂ ends, before relaxing and in one cell of its face, in Te, Ba at 0.6 Å, Te at 1.3 Å, Te at 2.8 Å", "GeTe ends, before relaxing and in one cell of its face, in GeTe, GeTe at 2.1 Å"], "other_endings": [], "bonding": "shortest distance across 2.71 Å (Ge–Te, the film's atom first); contacts within 1.17 times their covalent radii and 0.7 Å of both atoms' shortest: Ge–Te 4.8 per nm² at 2.71–2.87 Å, Te–Ba 3.2 per nm² at 3.46–3.69 Å", "structure": {"cell_A": [[3.83, 6.104, 0.0], [-16.505, 6.104, 0.0], [0.0, 0.0, 60.48]], "symbols": "Te Ba Te Te Ba Te Te Ba Te Te Ba Te Te Ba Te Te Ba Te Te Ba Te Te Ba Te Te Ba Te Te Ba Te Te Ba Te Te Ba Te Te Ba Te Te Ba Te Te Ba Te Te Ba Te Te Ba Te Te Ba Te Te Ba Te Te Ba Te Te Ba Te Te Ba Te Te Ba Te Te Ba Te Ge Te Ge Te Ge Te Ge Te Ge Te Ge Te Ge Te Ge Te Ge Te Ge Te Ge Te Ge Te Ge Te Ge Te Ge Te Ge Te Ge Te Ge Te Ge Te Ge Te Ge Te Ge Te Ge Te Ge Te Ge Te Ge Te Ge Te Ge Te Ge Te Ge Te Ge Te Ge Te Ge Te Ge Te Ge Te Ge Te Ge Te Ge Te Ge Te Ge Te Ge Te Ge Te Ge Te Ge Te Ge Te Ge Te Ge Te Ge Te Ge Te Ge Te Ge Te Ge Te Ge Te Ge Te Ge Te", "substrate_atoms": 72, "positions_from_the_learned_potential_A": [[-9.4, 5.86, 7.79], [-5.39, 8.18, 8.52], [-11.8, 4.55, 8.94], [-9.95, 9.41, 10.78], [-12.36, 12.03, 11.25], [-6.03, 6.91, 11.9], [-6.05, 9.21, 13.49], [-9.44, 10.18, 14.12], [-8.83, 6.71, 14.76], [-10.93, 5.69, 16.29], [-6.49, 8.33, 16.93], [-9.88, 9.29, 17.56], [-13.71, 5.51, 19.1], [-3.54, 6.48, 19.73], [-5.88, 9.11, 20.37], [-7.98, 8.1, 21.9], [-10.32, 10.73, 22.54], [-10.76, 5.59, 23.17], [-4.01, 7.87, 24.77], [-7.39, 8.92, 25.38], [-13.65, 5.42, 25.86], [-11.91, 10.38, 27.29], [-4.21, 6.96, 28.27], [-8.41, 9.57, 28.96], [-12.35, 11.96, 7.79], [-12.17, 8.18, 8.52], [1.76, 4.55, 8.94], [-0.22, 3.31, 10.78], [-2.63, 5.92, 11.25], [-12.81, 6.91, 11.9], [-12.83, 9.21, 13.49], [0.29, 4.07, 14.12], [-15.61, 6.71, 14.76], [2.63, 5.69, 16.29], [-13.27, 8.33, 16.93], [-0.15, 3.18, 17.56], [-0.15, 5.51, 19.1], [-10.32, 6.48, 19.73], [-12.66, 9.11, 20.37], [-14.76, 8.1, 21.9], [-0.59, 4.63, 22.54], [2.8, 5.59, 23.17], [-10.82, 7.92, 24.67], [-14.24, 8.84, 25.3], [-0.01, 5.41, 26.04], [-2.03, 4.25, 27.57], [-11.05, 7.0, 28.0], [-14.37, 7.53, 28.97], [-2.62, 5.86, 7.79], [-2.44, 2.07, 8.52], [-5.02, 4.55, 8.94], [-7.0, 3.31, 10.78], [-9.41, 5.92, 11.25], [0.74, 6.91, 11.9], [-3.1, 3.11, 13.49], [-6.49, 4.07, 14.12], [-2.05, 6.71, 14.76], [-4.15, 5.69, 16.29], [-3.54, 2.22, 16.93], [-6.93, 3.18, 17.56], [-6.93, 5.51, 19.1], [-0.59, 0.37, 19.73], [-2.93, 3.01, 20.37], [-5.03, 1.99, 21.9], [-7.37, 4.63, 22.54], [-3.98, 5.59, 23.17], [-1.1, 1.78, 24.73], [-4.45, 2.8, 25.38], [-6.74, 5.5, 26.13], [-8.85, 4.35, 27.57], [-1.39, 0.8, 28.12], [-4.9, 2.39, 28.95], [2.02, 3.22, 52.45], [-11.97, 10.44, 52.69], [-10.89, 8.69, 50.78], [-13.86, 7.39, 50.59], [-14.4, 9.34, 48.13], [-11.92, 10.46, 48.19], [-10.96, 8.64, 46.14], [-13.76, 7.42, 46.14], [1.86, 3.15, 44.01], [-11.85, 10.47, 44.01], [-10.96, 8.64, 41.89], [-13.76, 7.42, 41.89], [1.86, 3.15, 39.77], [-11.85, 10.47, 39.77], [-10.96, 8.64, 37.64], [-13.76, 7.42, 37.64], [1.62, 3.06, 35.34], [-11.84, 10.48, 35.61], [-11.28, 8.6, 33.14], [-13.86, 7.44, 33.25], [1.57, 2.92, 31.18], [-12.04, 10.44, 31.18], [-12.72, 5.66, 52.45], [-10.21, 6.78, 52.69], [-9.12, 5.03, 50.78], [-8.26, 9.83, 50.59], [-12.63, 5.67, 48.13], [-10.16, 6.79, 48.19], [-9.19, 4.98, 46.14], [-8.16, 9.86, 46.14], [-12.88, 5.59, 44.01], [-10.08, 6.81, 44.01], [-9.19, 4.98, 41.89], [-8.16, 9.86, 41.89], [-12.88, 5.59, 39.77], [-10.08, 6.81, 39.77], [-9.19, 4.98, 37.64], [-8.16, 9.86, 37.64], [-13.15, 5.5, 35.58], [-10.02, 6.8, 35.56], [-9.42, 4.85, 33.18], [-8.18, 9.81, 33.22], [-13.4, 5.43, 30.71], [-10.17, 6.77, 31.32], [-7.12, 8.1, 52.45], [-4.61, 9.22, 52.69], [-3.52, 7.47, 50.78], [-6.49, 6.17, 50.59], [-7.03, 8.12, 48.13], [-8.39, 3.13, 48.19], [-3.59, 7.42, 46.14], [-6.39, 6.2, 46.14], [-7.28, 8.03, 44.01], [-8.31, 3.15, 44.01], [-3.59, 7.42, 41.89], [-6.39, 6.2, 41.89], [-7.28, 8.03, 39.77], [-8.31, 3.15, 39.77], [-3.59, 7.42, 37.64], [-6.39, 6.2, 37.64], [-7.5, 7.95, 35.31], [-8.28, 3.15, 35.61], [-3.87, 7.3, 33.26], [-6.41, 6.13, 33.43], [-7.71, 8.03, 31.12], [-4.53, 9.09, 31.24], [-5.35, 4.44, 52.45], [-2.84, 5.56, 52.69], [-1.75, 3.81, 50.78], [-4.72, 2.5, 50.59], [-5.26, 4.45, 48.13], [-2.79, 5.57, 48.19], [-1.83, 3.76, 46.14], [-4.62, 2.54, 46.14], [-5.51, 4.37, 44.01], [-2.71, 5.59, 44.01], [-1.83, 3.76, 41.89], [-4.62, 2.54, 41.89], [-5.51, 4.37, 39.77], [-2.71, 5.59, 39.77], [-1.83, 3.76, 37.64], [-4.62, 2.54, 37.64], [-5.81, 4.38, 35.51], [-2.66, 5.59, 35.62], [-2.06, 3.69, 33.21], [-4.67, 2.52, 33.14], [-5.83, 4.06, 31.06], [-2.83, 5.58, 31.3], [0.25, 6.88, 52.45], [-1.07, 1.9, 52.69], [0.02, 0.14, 50.78], [0.88, 4.94, 50.59], [0.34, 6.9, 48.13], [-1.02, 1.91, 48.19], [-0.06, 0.1, 46.14], [0.97, 4.98, 46.14], [0.09, 6.81, 44.01], [-0.94, 1.93, 44.01], [-0.06, 0.1, 41.89], [0.97, 4.98, 41.89], [0.09, 6.81, 39.77], [-0.94, 1.93, 39.77], [-0.06, 0.1, 37.64], [0.97, 4.98, 37.64], [-0.08, 6.63, 35.52], [-0.9, 1.94, 35.58], [3.53, 6.07, 33.22], [0.91, 5.02, 33.46], [-0.38, 6.76, 31.1], [-1.01, 1.92, 31.35]], "relaxed_positions_A": [[-9.4, 5.86, 7.79], [-5.39, 8.18, 8.52], [-11.8, 4.55, 8.94], [-9.95, 9.41, 10.78], [-12.36, 12.03, 11.25], [-6.03, 6.91, 11.9], [-6.05, 9.21, 13.49], [-9.44, 10.18, 14.12], [-8.83, 6.71, 14.76], [-10.93, 5.69, 16.29], [-6.49, 8.33, 16.93], [-9.88, 9.29, 17.56], [-13.71, 5.51, 19.1], [-3.54, 6.48, 19.73], [-5.88, 9.11, 20.37], [-7.98, 8.1, 21.9], [-10.32, 10.73, 22.54], [-10.76, 5.59, 23.17], [-4.01, 7.88, 24.79], [-7.39, 8.92, 25.37], [-13.64, 5.43, 25.87], [-11.91, 10.38, 27.29], [-4.24, 6.95, 28.28], [-8.42, 9.59, 28.99], [-12.35, 11.96, 7.79], [-12.17, 8.18, 8.52], [1.76, 4.55, 8.94], [-0.22, 3.31, 10.78], [-2.63, 5.92, 11.25], [-12.81, 6.91, 11.9], [-12.83, 9.21, 13.49], [0.29, 4.07, 14.12], [-15.61, 6.71, 14.76], [2.63, 5.69, 16.29], [-13.27, 8.33, 16.93], [-0.15, 3.18, 17.56], [-0.15, 5.51, 19.1], [-10.32, 6.48, 19.73], [-12.66, 9.11, 20.37], [-14.76, 8.1, 21.9], [-0.59, 4.63, 22.54], [2.8, 5.59, 23.17], [-10.82, 7.93, 24.67], [-14.24, 8.84, 25.29], [-0.01, 5.42, 26.03], [-2.03, 4.26, 27.58], [-11.05, 7.0, 28.01], [-14.37, 7.53, 29.0], [-2.62, 5.86, 7.79], [-2.44, 2.07, 8.52], [-5.02, 4.55, 8.94], [-7.0, 3.31, 10.78], [-9.41, 5.92, 11.25], [0.74, 6.91, 11.9], [-3.1, 3.11, 13.49], [-6.49, 4.07, 14.12], [-2.05, 6.71, 14.76], [-4.15, 5.69, 16.29], [-3.54, 2.22, 16.93], [-6.93, 3.18, 17.56], [-6.93, 5.51, 19.1], [-0.59, 0.37, 19.73], [-2.93, 3.01, 20.37], [-5.03, 1.99, 21.9], [-7.37, 4.63, 22.54], [-3.98, 5.59, 23.17], [-1.11, 1.79, 24.74], [-4.45, 2.81, 25.37], [-6.75, 5.5, 26.13], [-8.86, 4.34, 27.58], [-1.4, 0.79, 28.13], [-4.91, 2.39, 28.97], [2.04, 3.22, 52.42], [-11.95, 10.44, 52.66], [-10.87, 8.69, 50.75], [-13.84, 7.39, 50.55], [-14.38, 9.34, 48.1], [-11.9, 10.46, 48.16], [-10.94, 8.64, 46.1], [-13.74, 7.42, 46.1], [1.88, 3.15, 43.98], [-11.83, 10.47, 43.98], [-10.94, 8.64, 41.86], [-13.74, 7.42, 41.86], [1.88, 3.15, 39.73], [-11.83, 10.47, 39.73], [-10.94, 8.64, 37.61], [-13.74, 7.42, 37.61], [1.61, 3.07, 35.3], [-11.8, 10.48, 35.57], [-11.27, 8.61, 33.15], [-13.85, 7.4, 33.25], [1.6, 2.92, 31.21], [-12.05, 10.44, 31.18], [-12.7, 5.66, 52.42], [-10.19, 6.78, 52.66], [-9.1, 5.03, 50.75], [-8.24, 9.83, 50.55], [-12.61, 5.67, 48.1], [-10.14, 6.79, 48.16], [-9.17, 4.98, 46.1], [-8.14, 9.86, 46.1], [-12.86, 5.59, 43.98], [-10.06, 6.81, 43.98], [-9.17, 4.98, 41.86], [-8.14, 9.86, 41.86], [-12.86, 5.59, 39.73], [-10.06, 6.81, 39.73], [-9.17, 4.98, 37.61], [-8.14, 9.86, 37.61], [-13.13, 5.51, 35.55], [-10.04, 6.8, 35.51], [-9.42, 4.86, 33.2], [-8.22, 9.85, 33.23], [-13.4, 5.46, 30.72], [-10.16, 6.77, 31.34], [-7.1, 8.1, 52.42], [-4.59, 9.22, 52.66], [-3.5, 7.47, 50.75], [-6.47, 6.17, 50.55], [-7.01, 8.12, 48.1], [-8.37, 3.13, 48.16], [-3.57, 7.42, 46.1], [-6.37, 6.2, 46.1], [-7.26, 8.03, 43.98], [-8.29, 3.15, 43.98], [-3.57, 7.42, 41.86], [-6.37, 6.2, 41.86], [-7.26, 8.03, 39.73], [-8.29, 3.15, 39.73], [-3.57, 7.42, 37.61], [-6.37, 6.2, 37.61], [-7.52, 7.96, 35.27], [-8.28, 3.14, 35.58], [-3.89, 7.3, 33.24], [-6.44, 6.12, 33.4], [-7.72, 8.06, 31.13], [-4.55, 9.12, 31.25], [-5.33, 4.44, 52.42], [-2.82, 5.56, 52.66], [-1.73, 3.81, 50.75], [-4.7, 2.5, 50.55], [-5.24, 4.45, 48.1], [-2.77, 5.57, 48.16], [-1.8, 3.76, 46.1], [-4.6, 2.54, 46.1], [-5.49, 4.37, 43.98], [-2.69, 5.59, 43.98], [-1.8, 3.76, 41.86], [-4.6, 2.54, 41.86], [-5.49, 4.37, 39.73], [-2.69, 5.59, 39.73], [-1.8, 3.76, 37.61], [-4.6, 2.54, 37.61], [-5.81, 4.38, 35.47], [-2.67, 5.59, 35.6], [-2.06, 3.7, 33.22], [-4.69, 2.52, 33.1], [-5.84, 4.07, 31.03], [-2.81, 5.58, 31.3], [0.27, 6.88, 52.42], [-1.05, 1.9, 52.66], [0.04, 0.14, 50.75], [0.9, 4.94, 50.55], [0.36, 6.9, 48.1], [-1.0, 1.91, 48.16], [-0.04, 0.1, 46.1], [0.99, 4.98, 46.1], [0.11, 6.81, 43.98], [-0.92, 1.93, 43.98], [-0.04, 0.1, 41.86], [0.99, 4.98, 41.86], [0.11, 6.81, 39.73], [-0.92, 1.93, 39.73], [-0.04, 0.1, 37.61], [0.99, 4.98, 37.61], [-0.09, 6.64, 35.48], [-0.92, 1.93, 35.56], [3.53, 6.08, 33.2], [0.89, 5.01, 33.41], [-0.37, 6.77, 31.06], [-0.99, 1.94, 31.36]], "largest_force_eV_per_A": 0.042}, "notes_on_the_results": {"warnings": ["The slab of BaTe₂ carries a field, by which its levels are put 0.19 eV lower at the interface than in its middle. The values are less sure for that.", "Alone, the slab of BaTe₂ has states deep in its gap, as a face that isn't fully reconstructed does. Its bare levels, the dipole and the work may therefore be far from a real surface's, and so may the line-up where the crystals hardly bond.", "Alone, the slab of GeTe has states deep in its gap, as a face that isn't fully reconstructed does. Its bare levels, the dipole and the work may therefore be far from a real surface's, and so may the line-up where the crystals hardly bond.", "The joined cell has rearranged, moving an atom of Te in BaTe₂ by 1.7 Å, and another search could end elsewhere."]}, "run_times": ["structure search with the learned potential PET-MAD and D3 (182 atoms): 236 s on 16 vCPUs (Intel Xeon).", "r²SCAN+rVV10 potentials and edges of a bulk crystal in our DFT code, 2 runs (2 to 6 atoms): 3 to 13 s each on 16 vCPUs (AMD EPYC, Intel Xeon).", "HSE06 band edges of a bulk crystal in our DFT code, 2 runs (2 to 6 atoms): 5 to 25 s each on 16 vCPUs (AMD EPYC).", "r²SCAN+rVV10 relaxation of a slab in our DFT code, 3 runs (72 to 182 atoms): 144 to 668 s each on 16 vCPUs (AMD EPYC, Intel Xeon).", "r²SCAN+rVV10 single point of a slab in our DFT code (182 atoms): 462 s on 60 vCPUs (AMD EPYC).", "r²SCAN+rVV10 single point of a slab in our DFT code, 2 runs (72 to 110 atoms): 147 to 266 s each on 16 vCPUs (AMD EPYC, Intel Xeon)."]}